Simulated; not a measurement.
{"series": "Reactions of MoHCp(CO)3 in the gas: abstraction at Mo–H", "what_changes": "the other molecule", "about": "These values are gathered from the members' own records, and the series may have further members that aren't given here. A pair of members is compared in the methods that have both. The methods disagree on it if two put it in opposite orders, each by more than any stated margin, and it's otherwise too close to tell if one is within that margin. Signs are counted likewise. A percentage is null where the mean size is within the margin. Agreement between methods doesn't show that they're right.", "quantities": [{"quantity": "the reaction's enthalpy at 298 K, in kJ/mol", "methods_and_checks": ["Single points in def2-TZVPD in PySCF, on ωB97X-D3(BJ) structures (or in a few cases ωB97X-V's) that the learned potential OrbMol-v2 proposed, with harmonic thermal terms. Each is one reaction of free molecules in the gas, which was listed by rule, and the pair may react faster in another way. Against measurements on small molecules, ωB97M-V missed three of our five marks. Its reaction enthalpies are off by 7 kJ/mol on average (8%) in 27 cases with no transition metal, which passed, and by 20 (24%) in 14 with one, which missed. Its 16 rates of abstraction are off threefold on average, which passed. Its 12 other rates are off twentyfold, and their changes between like cases by 106%, which missed. The worst are its only two of transition metals: Ti(NMe2)4 with NH3 is ten million times too slow, for no known reason, and Fe(CO)4 with H2, which changes spin, 20,000 times too fast. Its 20 activation energies are off by 7 kJ/mol (42%), which missed. In that order CCSD(T), which lacks that Ti case, is off by 6%, 16%, elevenfold, eightfold and 21%. Four more cases have no calculated rate. Nearly all the rates are of silanes and germanes, and none is of Mo, W, Ru, Rh or Ir, nor of an exchange between centres, a silylation, an addition to an oxo or a transfer of O."], "members": [{"member": "MoHCp(CO)3 + CH3 → MoCp(CO)3 + CH4 (Cp is cyclopentadienyl, C5H5)", "note": "Its own record has doubts.", "ωB97M-V": -154.7, "PW6B95-D3(BJ)": -157.9, "PBE0-D3(BJ)": -148.2, "r²SCAN-D4": -138.9}, {"member": "MoHCp(CO)3 + Cl → MoCp(CO)3 + HCl (Cp is cyclopentadienyl, C5H5)", "note": "Its own record has doubts.", "ωB97M-V": -147.2, "PW6B95-D3(BJ)": -147.4, "PBE0-D3(BJ)": -144.7, "r²SCAN-D4": -147.1}, {"member": "MoHCp(CO)3 + H → MoCp(CO)3 + H2 (Cp is cyclopentadienyl, C5H5)", "ωB97M-V": -147.1, "PW6B95-D3(BJ)": -149.7, "PBE0-D3(BJ)": -137.1, "r²SCAN-D4": -147.8}, {"member": "MoHCp(CO)3 + NH2 → MoCp(CO)3 + NH3 (Cp is cyclopentadienyl, C5H5)", "note": "Its own record has doubts.", "ωB97M-V": -163.0, "PW6B95-D3(BJ)": -162.9, "PBE0-D3(BJ)": -156.7, "r²SCAN-D4": -149.1}, {"member": "MoHCp(CO)3 + O → MoCp(CO)3 + OH (Cp is cyclopentadienyl, C5H5) (O as a triplet)", "note": "Its own record has doubts.", "ωB97M-V": -145.7, "PW6B95-D3(BJ)": -144.7, "PBE0-D3(BJ)": -144.6, "r²SCAN-D4": -153.9}, {"member": "MoHCp(CO)3 + OH → MoCp(CO)3 + H2O (Cp is cyclopentadienyl, C5H5)", "ωB97M-V": -205.6, "PW6B95-D3(BJ)": -205.1, "PBE0-D3(BJ)": -199.9, "r²SCAN-D4": -197.4}], "agreement": {"margin": 4.0, "all methods": {"on_each_member's_sign": {"agree": 6, "disagree": 0}, "on_each_pair's_order": {"agree": 6, "disagree": 5, "too_close_to_tell": 4}}, "PW6B95-D3(BJ) against ωB97M-V": {"on_each_member's_sign": {"agree": 6, "disagree": 0}, "on_each_pair's_order": {"agree": 12, "disagree": 0, "too_close_to_tell": 3}, "mean_difference": -0.733, "mean_absolute_difference_as_percent_of_the_mean_size": 0.8, "mean_absolute_difference_in_changes_between_members_as_percent_of_their_mean_size": 8.6}, "PBE0-D3(BJ) against ωB97M-V": {"on_each_member's_sign": {"agree": 6, "disagree": 0}, "on_each_pair's_order": {"agree": 10, "disagree": 0, "too_close_to_tell": 5}, "mean_difference": 5.35, "mean_absolute_difference_as_percent_of_the_mean_size": 3.3, "mean_absolute_difference_in_changes_between_members_as_percent_of_their_mean_size": 16.1}, "r²SCAN-D4 against ωB97M-V": {"on_each_member's_sign": {"agree": 6, "disagree": 0}, "on_each_pair's_order": {"agree": 6, "disagree": 4, "too_close_to_tell": 5}, "mean_difference": 4.85, "mean_absolute_difference_as_percent_of_the_mean_size": 4.9, "mean_absolute_difference_in_changes_between_members_as_percent_of_their_mean_size": 48.5}}}, {"quantity": "the enthalpy of the fastest path's highest saddle over the free reactants at 298 K, in kJ/mol", "methods_and_checks": ["Single points in def2-TZVPD in PySCF, on ωB97X-D3(BJ) structures (or in a few cases ωB97X-V's) that the learned potential OrbMol-v2 proposed, with harmonic thermal terms. Each is one reaction of free molecules in the gas, which was listed by rule, and the pair may react faster in another way. Against measurements on small molecules, ωB97M-V missed three of our five marks. Its reaction enthalpies are off by 7 kJ/mol on average (8%) in 27 cases with no transition metal, which passed, and by 20 (24%) in 14 with one, which missed. Its 16 rates of abstraction are off threefold on average, which passed. Its 12 other rates are off twentyfold, and their changes between like cases by 106%, which missed. The worst are its only two of transition metals: Ti(NMe2)4 with NH3 is ten million times too slow, for no known reason, and Fe(CO)4 with H2, which changes spin, 20,000 times too fast. Its 20 activation energies are off by 7 kJ/mol (42%), which missed. In that order CCSD(T), which lacks that Ti case, is off by 6%, 16%, elevenfold, eightfold and 21%. Four more cases have no calculated rate. Nearly all the rates are of silanes and germanes, and none is of Mo, W, Ru, Rh or Ir, nor of an exchange between centres, a silylation, an addition to an oxo or a transfer of O."], "members": [{"member": "MoHCp(CO)3 + CH3 → MoCp(CO)3 + CH4 (Cp is cyclopentadienyl, C5H5)", "note": "Its own record has doubts.", "ωB97M-V": 1.3, "PW6B95-D3(BJ)": -3.1, "PBE0-D3(BJ)": -6.6, "r²SCAN-D4": -6.3}, {"member": "MoHCp(CO)3 + Cl → MoCp(CO)3 + HCl (Cp is cyclopentadienyl, C5H5)", "note": "Its own record has doubts.", "ωB97M-V": -82.6, "PW6B95-D3(BJ)": -95.0, "PBE0-D3(BJ)": -96.6, "r²SCAN-D4": -108.5}], "agreement": {"margin": 4.0, "all methods": {"on_each_member's_sign": {"agree": 1, "disagree": 0, "too_close_to_tell": 1}, "on_each_pair's_order": {"agree": 1, "disagree": 0}}, "PW6B95-D3(BJ) against ωB97M-V": {"on_each_member's_sign": {"agree": 1, "disagree": 0, "too_close_to_tell": 1}, "on_each_pair's_order": {"agree": 1, "disagree": 0}, "mean_difference": -8.4, "mean_absolute_difference_as_percent_of_the_mean_size": 20.0, "mean_absolute_difference_in_changes_between_members_as_percent_of_their_mean_size": 9.5}, "PBE0-D3(BJ) against ωB97M-V": {"on_each_member's_sign": {"agree": 1, "disagree": 0, "too_close_to_tell": 1}, "on_each_pair's_order": {"agree": 1, "disagree": 0}, "mean_difference": -10.9, "mean_absolute_difference_as_percent_of_the_mean_size": 26.1, "mean_absolute_difference_in_changes_between_members_as_percent_of_their_mean_size": 7.3}, "r²SCAN-D4 against ωB97M-V": {"on_each_member's_sign": {"agree": 1, "disagree": 0, "too_close_to_tell": 1}, "on_each_pair's_order": {"agree": 1, "disagree": 0}, "mean_difference": -16.8, "mean_absolute_difference_as_percent_of_the_mean_size": 39.9, "mean_absolute_difference_in_changes_between_members_as_percent_of_their_mean_size": 21.8}}}]}